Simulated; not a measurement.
{"material": "P4₁2₁2 Ti₅Si₄(001) on P4/mmm K₂PdCl₄(001)", "family": "metals on semiconductors and insulators", "design": {"substrate": "K2PdCl4", "film": "Ti5Si4", "fit": 1}, "method": "One abrupt interface between two stoichiometric slabs in vacuum, at 0 K, with the film strained to the substrate. Indices are on the axes of each space group's standard setting. Each crystal was relaxed beforehand in r²SCAN+rVV10 in VASP. The learned potential PET-MAD ranked its faces and endings, and with D3 chose the arrangement, and but for magnetic metals and some other magnets set the film's thinning and inner displacements and each slab's far face, which DFT holds as they are. r²SCAN+rVV10 in our DFT code (PAW, 480 eV, dipole correction) relaxed up to 6 Å on each side of the interface, and the same atoms of each slab alone, for up to three pairs of endings. The values are those of the pair with the highest work of separation less the cost of its two cuts, which is the potential's less what the bare slabs gain in DFT. Band edges are those of the unstrained bulk crystals in HSE06, plus any spin–orbit shift from r²SCAN in VASP, lined up by the atoms' potentials in each slab's middle, and followed to the interface along any field there.", "check_against_measurements": {"summary": "The barriers were compared with published measurements on 249 pairs, whatever face was measured and with a pair's two barriers related by its measured gap, and were 0.45 eV off for electrons and 0.53 for holes (root mean square), with the largest misses on wide gaps. Their differences between two substrates under one metal beat predicting none, though for electrons only narrowly without the gaps of over 5 eV, but those between two metals on one substrate didn't: they were 0.44 eV off against 0.38, though 70% of those measured at 0.2 eV or more had the right sign. The works were compared with those of 62 pairs, mostly from liquid drops on ceramics or glass and then raised by 28% (the median by which the solid metals' calculated surface energies exceed their liquids' measured surface tensions), and were 0.76 J/m² too high on average, most of all on nitrides, SiC and diamond, and their differences were worse than predicting none (1.04 against 0.54 J/m²). The dipole is unchecked. Where two metals' barriers were calculated to differ by 0.65 eV or more, the measured difference was typically a third of that, so a ranking of metals is the calculation's, and may not hold in real contacts. The 25 electron barriers that were calculated at 0.6 eV or less, with 1.5 eV or more for holes, were 0.5 eV too low on average. About a fifth of the library was added after this comparison: most of its magnets, ordered alloys and semimetals, every crystal of over 24 atoms, and those with Pr, Nd or a noble gas. Eleven electron barriers with those metals, seven of them Cr's, were then 0.77 eV off, or 0.43 without Cr on BN, which was 2.2 eV too low. Three more were stopped unfinished.", "properties": {"electron barrier": {"bar": "missed, with an error in a change of substrate of 0.63 eV, against a bar of 0.40 and 1.31 for predicting no change", "least_change_taken_as_resolved": "0.65 eV"}, "hole barrier": {"bar": "missed, with an error in a change of substrate of 0.80 eV, against a bar of 0.40 and 1.71 for predicting no change", "least_change_taken_as_resolved": "0.8 eV"}}, "failed": {"a barrier's change between two metals on one substrate": "an error of 0.44 eV, against a bar of 0.40 and 0.38 for predicting no change", "work of separation": "an error in a change of 1.04 J/m², against a bar of 0.45 and 0.54 for predicting no change"}}, "known_limit": "Against measurements of liquid metals on crystals with a gap, this method's works of separation did worse than predicting no change. They are those of ideal, clean faces, and can be many times the measured ones, above all on diamond, SiC and nitrides.", "warnings": ["Only those faces of Ti₅Si₄ that have small cells were tried, so it may have one of lower energy.", "Nothing tests how far the two crystals would react in time, or whether this interface could be grown. Other faces, endings or oxygen contents can give very different values."], "caution": "Some of these results are doubtful; see the notes after them.", "substrate": {"formula": "K2PdCl4", "space_group": "P4/mmm", "lattice_lengths_A": [7.004, 7.004, 4.011], "face": "(001)", "cells_in_the_ending": 1, "outer_planes_before_relaxing": "K, PdCl₄ at 2.0 Å (the cut goes through a plane of K₂, and leaves it partly filled, with K)", "on_the_relaxed_bare_face": "each element's outermost atom lies at a depth of 0.0 Å for K, 1.6 Å for Cl and 1.7 Å for Pd", "hse06_gap_eV": 3.05, "r2scan_rvv10_gap_without_spin_orbit_coupling_eV": 1.65, "spin_orbit_coupling_included": true, "bare_ionisation_energy_eV": 5.07, "bare_electron_affinity_eV": 2.02}, "film": {"formula": "Ti5Si4", "space_group": "P4_12_12", "lattice_lengths_A": [6.679, 6.679, 12.144], "face": "(001)", "cells_in_the_ending": 1, "outer_planes_before_relaxing": "Ti, Ti at 0.4 Å, Si₂ at 0.9 Å, Ti₂ at 1.5 Å", "on_the_relaxed_bare_face": "each element's outermost atom lies at a depth of 0.0 Å for Ti and 0.4 Å for Si", "note": "The lattice lengths are the unstrained crystal's, and the bare levels the strained film's.", "bare_work_function_eV": 3.72}, "fit": "1 cell of Ti₅Si₄(001) on 1 of K₂PdCl₄(001), with [010] along [100], in 49.1 Å² and 71 atoms; the film is strained by +4.9% and +4.9% in the plane and −2.1% along its normal", "values": {"electron_barrier_eV": 0.33, "hole_barrier_eV": 2.72, "work_of_separation_J_per_m2": 2.0, "shortest_distance_across_A": 2.34, "interface_dipole_eV": 1.36}, "standard_errors": {"electron_barrier_eV": 0.2, "hole_barrier_eV": 0.2, "interface_dipole_eV": 0.2}, "definitions": {"electron_barrier_eV": "The substrate's conduction edge less the Fermi level.", "hole_barrier_eV": "The Fermi level less the substrate's valence edge.", "work_of_separation_J_per_m2": "The energy to part the interface into two relaxed slabs, with the film still strained.", "shortest_distance_across_A": "The shortest distance between an atom of the substrate and one of the film.", "interface_dipole_eV": "How far joining raises the film's levels against the substrate's, from where a common vacuum level puts them.", "standard_errors": "Rough allowances for tied endings, a field in a slab, charge in r²SCAN's bands or a semimetal's gap on the k-mesh. They aren't statistical, and leave out the method's own error."}, "search": ["the learned potential PET-MAD, with D3's dispersion, relaxed 48 placings of 3 pairs of endings, and has a work of separation of 2.31 J/m² for this one", "K₂PdCl₄ ends, before relaxing and in one cell of its face, in K, PdCl₄ at 2.0 Å (the cut goes through a plane of K₂, and leaves it partly filled, with K)", "Ti₅Si₄ ends, before relaxing and in one cell of its face, in Ti, Ti at 0.4 Å, Si₂ at 0.9 Å, Ti₂ at 1.5 Å", "Ti₅Si₄ is chiral, and the search may have laid it in either hand"], "other_endings": ["in the same DFT with Ti₅Si₄ ending in Ti, Si₂ at 0.5 Å, Ti₂ at 1.1 Å, Si₂ at 1.8 Å, which ranks 0.26 J/m² behind: electron barrier 0.43 eV, hole barrier 2.62 eV, dipole +1.96 eV and work of separation 1.74 J/m², with a bare work function of 4.41 eV for Ti₅Si₄ and Si–Pd nearest across (its joined cell's furthest atom, of K, moved 2.38 Å; less sure, for charge in r²SCAN's own bands, a rearranged joined cell and the start of a reaction or of mixing)"], "bonding": "shortest distance across 2.34 Å (Si–Pd, the film's atom first); contacts within 1.17 times their covalent radii and 0.7 Å of both atoms' shortest: Si–Pd 4.1 per nm² at 2.34–2.54 Å, Ti–Cl 14.3 per nm² at 2.45–2.70 Å, Ti–Pd 6.1 per nm² at 2.48–2.95 Å, Si–K 2.0 per nm² at 3.65 Å", "structure": {"cell_A": [[7.004, 0.0, 0.0], [0.0, 7.004, 0.0], [0.0, 0.0, 44.8]], "symbols": "K Pd Cl Cl Cl Cl K K Pd Cl Cl Cl Cl K K Pd Cl Cl Cl Cl K K Pd Cl Cl Cl Cl K K Pd Cl Cl Cl Cl K Ti Si Si Ti Ti Si Si Ti Ti Ti Si Si Ti Ti Si Si Ti Ti Ti Si Si Ti Ti Si Si Ti Ti Ti Si Si Ti Ti Si Si Ti Ti", "substrate_atoms": 35, "positions_from_the_learned_potential_A": [[0.01, 3.5, 7.0], [7.0, 7.0, 8.74], [5.36, 5.36, 8.69], [1.64, 1.63, 8.7], [1.64, 5.36, 8.71], [5.36, 1.63, 8.68], [7.0, 3.5, 10.77], [3.5, 0.0, 10.66], [0.0, 0.0, 12.73], [5.37, 5.37, 12.73], [1.64, 1.64, 12.73], [1.64, 5.37, 12.73], [5.37, 1.64, 12.73], [0.0, 3.5, 14.74], [3.5, 0.0, 14.74], [0.0, 0.0, 16.74], [5.37, 5.37, 16.74], [1.64, 1.64, 16.74], [1.64, 5.37, 16.74], [5.37, 1.64, 16.74], [0.0, 3.5, 18.75], [3.5, 0.0, 18.75], [0.0, 0.0, 20.75], [5.37, 5.37, 20.75], [1.64, 1.64, 20.75], [1.64, 5.37, 20.75], [5.37, 1.64, 20.75], [7.0, 3.41, 22.62], [3.46, 0.07, 22.62], [2.05, 6.98, 26.65], [1.67, 4.28, 25.6], [4.79, 1.73, 25.44], [4.46, 4.54, 24.08], [1.38, 1.32, 24.65], [6.4, 6.28, 25.17], [6.13, 6.15, 37.66], [1.07, 4.24, 37.8], [4.3, 0.98, 37.35], [6.2, 2.66, 37.0], [2.66, 6.07, 36.94], [0.68, 0.57, 36.34], [4.73, 4.61, 36.26], [2.7, 2.62, 35.94], [0.4, 4.88, 35.44], [5.21, 0.06, 35.01], [0.26, 2.29, 34.71], [3.05, 5.07, 34.54], [1.61, 0.09, 34.0], [5.16, 3.59, 33.94], [3.68, 1.58, 33.46], [6.54, 5.74, 33.22], [1.6, 3.66, 32.87], [6.34, 1.35, 32.5], [4.08, 6.12, 32.11], [1.96, 1.16, 31.71], [6.13, 4.0, 31.58], [4.09, 2.54, 31.07], [0.57, 6.13, 30.89], [2.59, 4.63, 30.54], [5.44, 0.49, 30.24], [0.56, 2.56, 29.94], [2.84, 0.32, 29.41], [5.01, 4.92, 29.39], [3.1, 2.92, 28.72], [0.27, 0.21, 28.48], [1.64, 4.94, 28.16], [5.11, 1.59, 27.89], [6.39, 3.74, 27.78], [4.06, 6.16, 27.45], [1.24, 2.29, 27.06], [4.0, 3.89, 26.47]], "relaxed_positions_A": [[0.01, 3.5, 7.0], [7.0, 7.0, 8.74], [5.36, 5.36, 8.69], [1.64, 1.63, 8.7], [1.64, 5.36, 8.71], [5.36, 1.63, 8.68], [7.0, 3.5, 10.77], [3.5, 0.0, 10.66], [0.0, 0.0, 12.73], [5.37, 5.37, 12.73], [1.64, 1.64, 12.73], [1.64, 5.37, 12.73], [5.37, 1.64, 12.73], [0.0, 3.5, 14.74], [3.5, 0.0, 14.74], [0.0, 0.0, 16.74], [5.37, 5.37, 16.74], [1.64, 1.64, 16.74], [1.64, 5.37, 16.74], [5.37, 1.64, 16.74], [0.0, 3.5, 18.75], [3.5, 0.0, 18.75], [0.0, 0.0, 20.75], [5.37, 5.37, 20.75], [1.64, 1.64, 20.75], [1.64, 5.37, 20.75], [5.37, 1.64, 20.75], [7.02, 3.4, 22.66], [3.47, 0.08, 22.68], [1.96, 6.97, 26.64], [1.75, 4.22, 25.57], [4.69, 1.7, 25.45], [4.52, 4.52, 24.06], [1.33, 1.28, 24.58], [6.39, 6.27, 25.2], [6.12, 6.15, 37.67], [1.06, 4.24, 37.82], [4.29, 0.99, 37.37], [6.19, 2.67, 37.02], [2.65, 6.07, 36.95], [0.68, 0.57, 36.35], [4.72, 4.61, 36.27], [2.69, 2.62, 35.96], [0.39, 4.89, 35.45], [5.2, 0.07, 35.03], [0.25, 2.3, 34.72], [3.04, 5.07, 34.56], [1.6, 0.1, 34.01], [5.15, 3.6, 33.95], [3.67, 1.59, 33.48], [6.53, 5.75, 33.23], [1.59, 3.67, 32.89], [6.33, 1.36, 32.51], [4.07, 6.13, 32.13], [1.96, 1.17, 31.74], [6.12, 4.01, 31.6], [4.08, 2.53, 31.05], [0.56, 6.13, 30.91], [2.58, 4.64, 30.55], [5.43, 0.48, 30.25], [0.57, 2.57, 29.96], [2.81, 0.3, 29.44], [4.97, 4.9, 29.37], [3.06, 2.92, 28.73], [0.25, 0.24, 28.51], [1.63, 4.98, 28.17], [5.09, 1.6, 27.93], [6.41, 3.72, 27.81], [4.02, 6.2, 27.45], [1.24, 2.31, 27.03], [4.09, 3.91, 26.48]], "largest_force_eV_per_A": 0.05}, "notes_on_the_results": {"warnings": ["K₂PdCl₄'s bare levels, and so the dipole, are those of its partly filled plane, and may be far from a real surface's. So may the line-up, where the crystals hardly bond.", "The Fermi level has reached r²SCAN's own conduction band, whose carriers hold it back, so the barriers are less sure. The edges are read just behind the relaxed atoms.", "The joined cell has rearranged, moving an atom of Cl in K₂PdCl₄ by 3.7 Å, and another search could end elsewhere.", "The crystals have begun to react or mix, and the values include that. These atoms have lost at least half of their shortest bonds to their own crystal, and are bonded to the other: 1 Pd of K₂PdCl₄ (from Cl to Si) and 2 Cl of K₂PdCl₄ (from Pd to Ti)."]}, "run_times": ["structure search with the learned potential PET-MAD and D3 (71 atoms): 192 s on 16 vCPUs (Intel Xeon).", "r²SCAN+rVV10 potentials and edges of a bulk crystal in our DFT code (7 atoms): 6 s on 16 vCPUs (Intel Xeon).", "HSE06 band edges of a bulk crystal in our DFT code (7 atoms): 6 s on 16 vCPUs (AMD EPYC).", "r²SCAN+rVV10 relaxation of a slab in our DFT code, 5 runs (35 to 71 atoms): 27 to 382 s each on 16 vCPUs (AMD EPYC).", "r²SCAN+rVV10 single point of a slab in our DFT code, 5 runs (35 to 71 atoms): 37 to 224 s each on 16 vCPUs (AMD EPYC, Intel Xeon)."]}